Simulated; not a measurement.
{"reaction": "WCl6 + Zn(C2H5)2 → W(C2H5)Cl5 + Zn(C2H5)Cl", "what": "Exchange of ligands in the gas: Cl on W changes places with C2H5 on the Zn of Zn(C2H5)2.", "about": "One reaction of two uncharged molecules in the gas. The first is a precursor for atomic layer or chemical vapour deposition, a fragment of one or the product of its earlier exchanges, and the other a co-reactant, etchant, by-product or radical that it may meet. Such reactions run where doses overlap, and are only analogues of those on a surface. The reaction was listed by rule, so the same pair may react faster in another way, and its molecules may never have been made. Each is taken as a monomer, though some, such as BH3 and many of Al's, dimerise. Formulas show which atoms are joined, and no multiple bonds.", "method": {"program": "PySCF 2.15.1, in Gaussian basis sets with density fitting. Elements beyond Kr have scalar-relativistic core potentials, and lighter ones no relativity.", "search": "The learned potential OrbMol-v2 searched each molecule's shapes, conformers and spins. It sought the path from random guesses with the bonds half made, and by drawing the free molecules together, and followed each saddle down on both sides. Isomers of one complex are taken to interconvert freely.", "structures": "The lowest few forms of each molecule and the lowest path's saddles were relaxed in ωB97X-D3(BJ), in def2-TZVP with def2-SVP on C and H. So were that path's intermediates, and the reactants' complex and the deepest one where the potential binds them by over 34 kJ/mol, in one whole spin. That functional also gave the harmonic vibrations (by finite differences), the dipoles, the Mayer bond orders and the Hirshfeld charges, whose free atoms are spherical, spin-restricted Hartree–Fock ones. A structure that is marked as repeated is ωB97X-V's instead, as are its vibrations.", "energies": "Single points on those structures in def2-TZVPD, with no counterpoise correction. ωB97M-V is the main method, and each molecule has the spin that is lowest in it. Open shells are unrestricted, and so is a singlet saddle, pair's complex or molecule with a partly filled d shell, where ωB97X-D3(BJ) finds that lower. Those states were tested for stability only in that functional, from which the others start. The d⁰ molecules of Cr, Ru and Os were tested too, unless a doubt says otherwise, but are taken as open shells only where all four functionals prefer that by 8 kJ/mol or more, since exact exchange favours it. Other singlet molecules are restricted and untested. r²SCAN has no exact exchange, and usually puts barriers too low. Spin–orbit coupling is left out, but for the levels of free O, OH and halogen atoms, which are from separate first-order PBE0 runs in our DFT code.", "CCSD(T)": "On restricted Hartree–Fock orbitals with a frozen core, in def2-TZVPP, plus MP2's change on going to def2-QZVPP. It isn't extrapolated to a complete basis. Transition metals' outer s and p shells, and the d shells of Ga to Br and In to I, are correlated in these valence bases with no counterpoise correction, which overbinds their saddles and complexes (by up to 26 kJ/mol, or 39%, in a few tests in MP2).", "thermal_terms": "Ideal gases at 1 bar, of rigid rotors with unscaled harmonic vibrations, each in one conformer. The entropy of modes under about 100 cm⁻¹ is damped by Grimme's formula. All the methods share these terms.", "rates": "Transition-state theory from the free reactants over each saddle, with Eckart's tunnelling. That is in series with their meeting, as hard spheres 5 Å across, and with the products' parting, by detailed balance with such a meeting (or for a single product, with its falling apart at kT/h). They're forward rates, in the limit of high pressure, with any complex in a steady state. An error of 10 kJ/mol changes one eightfold at 300 °C. The shared entropies' error can be tenfold too, and isn't in the spread."}, "known_errors": ["Against measurements on small molecules, ωB97M-V missed three of our five marks. Its reaction enthalpies are off by 7 kJ/mol on average (8%) in 27 cases with no transition metal, which passed, and by 20 (24%) in 14 with one, which missed. Its 16 rates of abstraction are off threefold on average, which passed. Its 12 other rates are off twentyfold, and their changes between like cases by 106%, which missed. The worst are its only two of transition metals: Ti(NMe2)4 with NH3 is ten million times too slow, for no known reason, and Fe(CO)4 with H2, which changes spin, 20,000 times too fast. Its 20 activation energies are off by 7 kJ/mol (42%), which missed. In that order CCSD(T), which lacks that Ti case, is off by 6%, 16%, elevenfold, eightfold and 21%. Four more cases have no calculated rate. Nearly all the rates are of silanes and germanes, and none is of Mo, W, Ru, Rh or Ir, nor of an exchange between centres, a silylation, an addition to an oxo or a transfer of O.", "In 47 random cases with a rate, most of them small, a separate search from other random starts gave one over ten times higher in 1 (2%), by 300,000 times, and over ten times lower in 2.", "DFT refines only the potential's lowest saddle for a stage, unless that fails. "], "molecules": {"WCl6": {"spin": "singlet", "reacting_bonds": ["W–Cl 2.27 Å, order 1.17"], "charges_e": ["W +0.57"], "dipole_D": 0.01, "symmetry_number": 24}, "Zn(C2H5)2": {"spin": "singlet", "reacting_bonds": ["Zn–C 1.96 Å, order 0.97"], "charges_e": ["Zn +0.48"], "dipole_D": 0.13, "symmetry_number": 2}, "W(C2H5)Cl5": {"spin": "singlet", "reacting_bonds": ["W–C 2.13 Å, order 1.05"], "charges_e": ["W +0.56"], "dipole_D": 2.59, "symmetry_number": 1}, "Zn(C2H5)Cl": {"spin": "singlet", "reacting_bonds": ["Zn–Cl 2.11 Å, order 1.02"], "charges_e": ["Zn +0.50"], "dipole_D": 2.61, "symmetry_number": 1}}, "reaction_enthalpy_at_298_K_kJ_mol": {"ωB97M-V": -77.6, "PW6B95-D3(BJ)": -65.4, "PBE0-D3(BJ)": -63.9, "r²SCAN-D4": -52.0, "CCSD(T)": -73.1, "range": "25.6 kJ/mol, 39% of their mean size", "signs": "agree"}, "of_which_zero_point_kJ_mol": 2.5, "reaction_entropy_at_298_K_J_mol_K": 16.8, "ωB97M-V_reaction_free_energy_at_1_bar_kJ_mol": {"100 °C": -84.2, "200 °C": -86.3, "300 °C": -88.5, "400 °C": -90.8}, "paths": [{"whole_spin": "singlet", "tries": 160, "path": "The lowest found. A lower one may exist.", "stages": [{"repeated": "So it was repeated in ωB97X-V, which gave any structure and vibrations here. ", "saddle_between": "the reactants' complex and the products' complex, by descents in DFT", "imaginary_mode_cm-1": "106i", "enthalpy_over_the_free_reactants_at_298_K_kJ_mol": {"ωB97M-V": 61.0, "PW6B95-D3(BJ)": 44.8, "PBE0-D3(BJ)": 54.7, "r²SCAN-D4": 52.2, "range": "16.2 kJ/mol, 30% of their mean size", "signs": "agree"}, "of_which_zero_point_kJ_mol": 1.4, "entropy_at_298_K_J_mol_K": -169.0, "parting": ["W–Cl 2.45 Å, order 0.79", "Zn–C 2.05 Å, order 0.69"], "forming": ["W–C 3.31 Å, order 0.33", "Zn–Cl 2.52 Å, order 0.28"], "other_bonds_between_the_two": ["W–Zn 3.15 Å, order 0.14"], "charge_on_the_first_reactants_atoms_e": 0.01, "structure_Å": "W 0.00 0.00 0.00; Cl -0.29 1.91 -1.50; Cl -1.17 1.32 1.48; Cl 0.53 -1.07 -1.90; Cl 1.89 1.29 0.35; Cl 1.34 -1.36 1.29; Cl -1.48 -1.65 0.66; Zn -2.68 1.43 -0.85; C -3.73 3.03 -0.41; H -4.33 2.80 0.49; H -4.47 3.19 -1.22; C -2.90 4.30 -0.18; H -3.54 5.17 0.08; H -2.17 4.17 0.63; H -2.33 4.58 -1.09; C -2.72 -0.36 -1.85; H -3.71 -0.65 -1.44; H -2.08 -1.23 -1.76; C -2.78 0.13 -3.29; H -3.11 -0.67 -3.97; H -1.78 0.46 -3.65; H -3.47 0.98 -3.44"}], "lowest_complexes_found": [{"what": "the products' complex", "enthalpy_over_the_free_reactants_at_298_K_kJ_mol": {"ωB97M-V": -112.1, "PW6B95-D3(BJ)": -105.0, "PBE0-D3(BJ)": -99.8, "r²SCAN-D4": -89.2, "range": "22.9 kJ/mol, 23% of their mean size", "signs": "agree"}, "entropy_at_298_K_J_mol_K": -158.9, "parting": ["W–Cl 4.69 Å, order 0.00", "Zn–C 3.92 Å, order 0.00"], "forming": ["W–C 2.14 Å, order 1.01", "Zn–Cl 2.15 Å, order 0.93"], "other_bonds_between_the_two": ["W–C 2.84 Å, order 0.12", "Cl–Zn 2.75 Å, order 0.16"], "charge_on_the_first_reactants_atoms_e": -0.18}]}], "rates": {"°C": [100, 200, 300, 400], "log10_rate_constant_cm3_per_molecule_and_s": {"ωB97M-V": [-23.9, -22.0, -20.7, -19.8], "PW6B95-D3(BJ)": [-21.6, -20.2, -19.2, -18.5], "PBE0-D3(BJ)": [-23.0, -21.3, -20.1, -19.3], "r²SCAN-D4": [-22.6, -21.0, -19.9, -19.1], "range": [2.3, 1.8, 1.5, 1.3]}, "ωB97M-V_log10_chance_per_collision": [-14.2, -12.4, -11.1, -10.2], "ωB97M-V_limited_at_300_°C_by": "a saddle", "ωB97M-V_tunnelling_factor_at_the_highest_saddle": [1.0, 1.0, 1.0, 1.0]}, "run_times": ["search over shapes, conformers and spins, with the learned potential OrbMol-v2, 4 runs (7 to 15 atoms): 19 to 41 s each on 4 vCPUs (AMD EPYC).", "ωB97X-D3(BJ) relaxations and vibrations, and single points in four functionals, in PySCF, 3 runs (7 to 15 atoms): 303 to 1,519 s each on 8 vCPUs (AMD EPYC).", "ωB97X-D3(BJ) relaxations and vibrations, and single points in four functionals, in PySCF (9 atoms): 205 s on 4 vCPUs (AMD EPYC).", "search for a reaction's path, with the learned potential OrbMol-v2, 2 runs (22 atoms): 480 to 1,182 s each on 16 vCPUs (AMD EPYC, Intel Xeon).", "ωB97X-D3(BJ) saddle search and vibrations, and single points in four functionals, in PySCF (22 atoms): 21,345 s on 16 vCPUs (AMD EPYC).", "ωB97X-V saddle search and vibrations, and single points in four functionals, in PySCF (22 atoms): 12,126 s on 32 vCPUs (AMD EPYC).", "ωB97X-D3(BJ) relaxation of a complex, its vibrations, and single points in four functionals, in PySCF (22 atoms): 5,062 s on 16 vCPUs (AMD EPYC).", "CCSD(T) in a triple-zeta basis, and MP2 in that and a quadruple-zeta one, in PySCF, 2 runs (7 to 15 atoms): 1,409 to 1,568 s each on 16 vCPUs (AMD EPYC).", "CCSD(T) in a triple-zeta basis, and MP2 in that and a quadruple-zeta one, in PySCF (13 atoms): 3,659 s on 32 vCPUs (AMD EPYC).", "CCSD(T) in a triple-zeta basis, and MP2 in that and a quadruple-zeta one, in PySCF (9 atoms): 350 s on 8 vCPUs (AMD EPYC)."]}